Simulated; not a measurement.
{"material": "C2/c BiO₂(100) on Pnma LaInO₃(110)", "family": "junctions of semiconductors and insulators", "design": {"substrate": "LaInO3", "film": "BiO2", "fit": 1}, "method": "One abrupt interface between two stoichiometric slabs in vacuum, at 0 K, with the film strained to the substrate. Indices are on the axes of each space group's standard setting. Each crystal was relaxed beforehand in r²SCAN+rVV10 in VASP. The learned potential PET-MAD ranked its faces and endings, and with D3 chose the arrangement, and but for magnetic metals and some other magnets set the film's thinning and inner displacements and each slab's far face, which DFT holds as they are. r²SCAN+rVV10 in our DFT code (PAW, 480 eV, dipole correction) relaxed up to 6 Å on each side of the interface, and the same atoms of each slab alone, for up to three pairs of endings. The values are those of the pair with the highest work of separation less the cost of its two cuts, which is the potential's less what the bare slabs gain in DFT. Band edges are those of the unstrained bulk crystals in HSE06, plus any spin–orbit shift from r²SCAN in VASP, lined up by the atoms' potentials in each slab's middle, and followed to the interface along any field there.", "check_against_measurements": {"summary": "The valence offsets were compared with published measurements on 103 pairs, whatever face was measured, and the conduction offsets on 40, many of them derived from measured gaps. They were 0.91 and 0.93 eV off (root mean square). Half of the valence offsets were within 0.38 eV, but 19 missed by over 1 eV, and the worst by 3.9 eV. Sorted afterwards, those with a face that is said to be made neutral by a partly filled plane, or with a warning of a field, did no better than predicting no change, and those with a gap of over 6 eV were about 1.2 eV off. The work and the dipole are unchecked. About a fifth of the library was added after this comparison: most of its magnets, ordered alloys and semimetals, every crystal of over 24 atoms, and those with Pr, Nd or a noble gas.", "properties": {"valence offset": {"bar": "missed, with a mean error in a change of 0.92 eV, against a bar of 0.35 and 1.76 for predicting no change", "least_change_taken_as_resolved": "0.95 eV"}, "conduction offset": {"bar": "missed, with a mean error in a change of 0.70 eV, against a bar of 0.35 and 1.42 for predicting no change", "least_change_taken_as_resolved": "0.95 eV"}}}, "known_limit": "Our DFT code often warns that a k-mesh, which is shifted off Γ, lacks the crystal's symmetry. For 107 bulk crystals with that warning, the HSE06 gaps were within 0.1 eV of VASP's. Its effect on the slabs is untested.", "warnings": ["Nothing tests how far the two crystals would react in time, or whether this interface could be grown. Other faces, endings or oxygen contents can give very different values."], "caution": "Some of these results are doubtful; see the notes after them.", "substrate": {"formula": "LaInO3", "space_group": "Pnma", "lattice_lengths_A": [5.941, 8.227, 5.723], "face": "(110)", "cells_in_the_ending": 1, "outer_planes_before_relaxing": "La, O₂ at 0.4 Å, O at 0.8 Å, In₂ at 1.5 Å (the cut goes through a plane of LaO₄, and leaves it partly filled, with O₂)", "on_the_relaxed_bare_face": "each element's outermost atom lies at a depth of 0.0 Å for La, 0.1 Å for O and 1.3 Å for In", "hse06_gap_eV": 4.35, "r2scan_rvv10_gap_without_spin_orbit_coupling_eV": 3.51, "spin_orbit_coupling_included": true, "bare_ionisation_energy_eV": 5.92, "bare_electron_affinity_eV": 1.57}, "film": {"formula": "BiO2", "space_group": "C2/c", "lattice_lengths_A": [12.357, 5.165, 5.562], "face": "(100)", "cells_in_the_ending": 1, "outer_planes_before_relaxing": "Bi, O₂ at 1.1 Å, O₂ at 2.1 Å, Bi₂ at 2.9 Å (the cut goes through a plane of Bi₂, and leaves it partly filled, with Bi)", "on_the_relaxed_bare_face": "each element's outermost atom lies at a depth of 0.0 Å for Bi and 0.4 Å for O", "note": "The lattice lengths are the unstrained crystal's, and the bare levels the strained film's.", "hse06_gap_eV": 2.31, "r2scan_rvv10_gap_without_spin_orbit_coupling_eV": 1.63, "spin_orbit_coupling_included": true, "bare_ionisation_energy_eV": 6.32, "bare_electron_affinity_eV": 4.01}, "fit": "2 cells of BiO₂(100) on 1 of LaInO₃(110), with [001] along [001], in 58.1 Å² and 176 atoms; the film is strained by +2.9% and −1.8% in the plane and +0.2% along its normal", "values": {"valence_offset_eV": 0.23, "conduction_offset_eV": -1.81, "work_of_separation_J_per_m2": 1.03, "shortest_distance_across_A": 2.31, "interface_dipole_eV": 0.63, "alignment": "straddling (type I), with the lower conduction edge in BiO₂ and the higher valence edge in BiO₂"}, "standard_errors": {}, "definitions": {"valence_offset_eV": "The film's valence edge less the substrate's.", "conduction_offset_eV": "The film's conduction edge less the substrate's.", "work_of_separation_J_per_m2": "The energy to part the interface into two relaxed slabs, with the film still strained.", "shortest_distance_across_A": "The shortest distance between an atom of the substrate and one of the film.", "interface_dipole_eV": "How far joining raises the film's levels against the substrate's, from where a common vacuum level puts them."}, "search": ["the learned potential PET-MAD, with D3's dispersion, relaxed 64 placings of 2 pairs of endings, and has a work of separation of 1.16 J/m² for this one", "LaInO₃ ends, before relaxing and in one cell of its face, in La, O₂ at 0.4 Å, O at 0.8 Å, In₂ at 1.5 Å (the cut goes through a plane of LaO₄, and leaves it partly filled, with O₂)", "BiO₂ ends, before relaxing and in one cell of its face, in Bi, O₂ at 1.1 Å, O₂ at 2.1 Å, Bi₂ at 2.9 Å (the cut goes through a plane of Bi₂, and leaves it partly filled, with Bi)"], "other_endings": ["in the same DFT with LaInO₃ ending in O₂, LaO at 0.6 Å, In₂ at 1.4 Å, LaO at 2.2 Å (the cut goes through a plane of LaO₃, and leaves it partly filled, with O₂), which ranks 0.18 J/m² behind: valence offset +0.31 eV, conduction offset −1.73 eV, dipole −0.29 eV and work of separation 0.88 J/m², with a bare ionisation energy of 6.92 eV for LaInO₃ and O–La nearest across (its joined cell's furthest atom, of O, moved 0.83 Å)"], "bonding": "shortest distance across 2.31 Å (O–La, the film's atom first); contacts within 1.17 times their covalent radii and 0.7 Å of both atoms' shortest: O–La 3.4 per nm² at 2.31–2.51 Å, Bi–O 3.4 per nm² at 2.37–2.42 Å, Bi–In 1.7 per nm² at 3.26 Å", "structure": {"cell_A": [[5.723, 0.0, 0.0], [0.0, 10.147, 0.0], [0.0, 0.0, 57.6]], "symbols": "La O O O In In O La O O O O La O In In O La O O O O La O In In O La O O O O La O In In O La O O O O La O In In O La O O O O La O In In O La O O O O La O In In O La O O O O La O In In O O O La Bi O O O O Bi Bi O O O O Bi Bi O O O O Bi Bi O O O O Bi Bi O O O O Bi Bi O O O O Bi Bi O O O O Bi Bi O O O O Bi Bi O O O O Bi Bi O O O O Bi Bi O O O O Bi Bi O O O O Bi Bi O O O O Bi Bi O O O O Bi Bi O O O O Bi Bi O O O O Bi", "substrate_atoms": 80, "positions_from_the_learned_potential_A": [[5.61, 0.5, 7.29], [0.74, 8.51, 7.46], [3.37, 0.25, 7.56], [4.89, 2.65, 7.9], [2.99, 2.07, 8.62], [0.01, 7.11, 8.66], [1.12, 0.95, 9.2], [2.65, 9.03, 9.42], [2.22, 3.76, 9.51], [4.75, 5.68, 9.71], [1.71, 6.88, 9.88], [4.95, 8.64, 9.95], [5.67, 3.45, 9.95], [3.94, 1.29, 10.36], [5.69, 0.26, 10.99], [2.88, 5.36, 10.8], [1.72, 9.36, 11.59], [0.08, 7.17, 11.9], [0.63, 2.09, 11.92], [4.0, 3.94, 12.03], [1.17, 5.04, 12.16], [3.5, 6.85, 12.32], [2.93, 1.81, 12.42], [4.6, 9.77, 12.71], [2.86, 8.69, 13.31], [0.0, 3.62, 13.31], [1.12, 7.6, 13.98], [2.77, 5.47, 14.26], [2.21, 0.37, 14.3], [4.6, 2.17, 14.48], [1.74, 3.33, 14.56], [5.07, 5.13, 14.74], [5.63, 0.03, 14.78], [3.98, 8.05, 15.06], [0.0, 6.96, 15.72], [2.86, 1.88, 15.72], [1.74, 5.86, 16.39], [0.09, 3.74, 16.67], [0.65, 8.78, 16.71], [3.98, 0.43, 16.88], [1.12, 1.59, 16.97], [3.52, 3.39, 17.15], [2.95, 8.44, 17.18], [4.6, 6.31, 17.47], [2.86, 5.22, 18.13], [0.0, 0.14, 18.13], [1.12, 4.12, 18.8], [2.77, 2.0, 19.08], [2.21, 7.04, 19.12], [4.6, 8.84, 19.29], [1.74, 10.0, 19.38], [5.07, 1.65, 19.55], [5.63, 6.7, 19.59], [3.98, 4.57, 19.87], [0.0, 3.48, 20.54], [2.86, 8.55, 20.54], [1.75, 2.41, 21.14], [0.04, 0.21, 21.44], [0.62, 5.32, 21.52], [4.05, 7.13, 21.64], [1.14, 8.22, 21.81], [3.48, 10.08, 21.93], [2.93, 5.03, 21.96], [4.57, 2.77, 22.2], [2.83, 1.76, 22.91], [0.01, 6.84, 23.07], [1.06, 0.75, 23.44], [2.78, 8.74, 23.97], [2.13, 3.61, 23.81], [4.55, 5.32, 23.95], [1.88, 6.49, 24.2], [5.05, 8.45, 24.29], [5.54, 3.17, 24.32], [3.95, 1.04, 24.67], [0.07, 0.08, 25.18], [2.88, 5.04, 25.22], [1.83, 9.44, 25.99], [0.64, 1.96, 26.13], [3.78, 3.62, 26.31], [2.82, 1.32, 26.94], [4.85, 0.59, 50.31], [2.97, 1.53, 49.87], [5.66, 7.53, 49.8], [0.64, 10.08, 48.71], [3.79, 9.47, 48.78], [2.46, 0.85, 48.01], [5.38, 8.34, 47.93], [4.14, 1.79, 47.06], [1.37, 7.49, 47.11], [2.07, 10.11, 46.18], [4.95, 9.22, 46.1], [3.03, 8.5, 45.05], [0.14, 0.72, 45.03], [1.08, 9.24, 43.95], [3.95, 10.13, 43.96], [4.6, 7.47, 42.96], [1.74, 1.74, 42.95], [0.58, 8.41, 42.11], [3.45, 0.8, 42.11], [2.29, 9.36, 41.26], [5.15, 10.02, 41.27], [0.08, 7.6, 40.26], [2.94, 1.62, 40.25], [1.01, 0.89, 39.18], [3.85, 8.33, 39.16], [4.79, 1.62, 38.09], [1.93, 7.59, 38.09], [2.59, 10.0, 37.09], [5.45, 9.35, 37.08], [4.29, 0.8, 36.24], [1.43, 8.41, 36.24], [0.27, 1.75, 35.39], [3.14, 7.48, 35.4], [3.79, 10.13, 34.39], [0.92, 9.23, 34.39], [4.72, 8.5, 33.31], [1.83, 0.72, 33.29], [2.81, 9.26, 32.12], [5.66, 10.1, 32.17], [0.66, 7.49, 31.18], [3.46, 1.71, 31.18], [2.4, 8.36, 30.3], [5.18, 0.84, 30.35], [4.1, 9.36, 29.43], [1.05, 9.89, 29.39], [1.95, 7.58, 28.44], [4.73, 1.73, 28.47], [0.11, 8.45, 27.9], [4.85, 5.66, 50.31], [2.97, 6.6, 49.87], [5.66, 2.46, 49.8], [0.64, 5.01, 48.71], [3.79, 4.39, 48.78], [2.46, 5.93, 48.01], [5.38, 3.26, 47.93], [4.14, 6.86, 47.06], [1.37, 2.41, 47.11], [2.07, 5.04, 46.18], [4.95, 4.14, 46.1], [3.03, 3.42, 45.05], [0.14, 5.79, 45.03], [1.08, 4.16, 43.95], [3.95, 5.05, 43.96], [4.6, 2.39, 42.96], [1.74, 6.82, 42.95], [0.58, 3.34, 42.11], [3.45, 5.88, 42.11], [2.29, 4.28, 41.26], [5.15, 4.94, 41.27], [0.08, 2.52, 40.26], [2.94, 6.69, 40.25], [1.01, 5.96, 39.18], [3.85, 3.25, 39.16], [4.79, 6.7, 38.09], [1.93, 2.52, 38.09], [2.59, 4.93, 37.09], [5.45, 4.28, 37.08], [4.29, 5.88, 36.24], [1.43, 3.34, 36.24], [0.27, 6.82, 35.39], [3.14, 2.41, 35.4], [3.79, 5.06, 34.39], [0.92, 4.16, 34.39], [4.72, 3.42, 33.31], [1.83, 5.79, 33.29], [2.8, 4.16, 32.22], [5.65, 5.07, 32.23], [0.66, 2.34, 31.22], [3.5, 6.81, 31.18], [2.36, 3.33, 30.39], [5.22, 5.92, 30.39], [4.2, 4.18, 29.64], [1.16, 4.87, 29.61], [1.79, 2.53, 28.59], [4.95, 6.62, 28.46], [5.63, 3.59, 27.92]], "relaxed_positions_A": [[5.61, 0.5, 7.29], [0.74, 8.51, 7.46], [3.37, 0.25, 7.56], [4.89, 2.65, 7.9], [2.99, 2.07, 8.62], [0.01, 7.11, 8.66], [1.12, 0.95, 9.2], [2.65, 9.03, 9.42], [2.22, 3.76, 9.51], [4.75, 5.68, 9.71], [1.71, 6.88, 9.88], [4.95, 8.64, 9.95], [5.67, 3.45, 9.95], [3.94, 1.29, 10.36], [5.69, 0.26, 10.99], [2.88, 5.36, 10.8], [1.72, 9.36, 11.59], [0.08, 7.17, 11.9], [0.63, 2.09, 11.92], [4.0, 3.94, 12.03], [1.17, 5.04, 12.16], [3.5, 6.85, 12.32], [2.93, 1.81, 12.42], [4.6, 9.77, 12.71], [2.86, 8.69, 13.31], [0.0, 3.62, 13.31], [1.12, 7.6, 13.98], [2.77, 5.47, 14.26], [2.21, 0.37, 14.3], [4.6, 2.17, 14.48], [1.74, 3.33, 14.56], [5.07, 5.13, 14.74], [5.63, 0.03, 14.78], [3.98, 8.05, 15.06], [0.0, 6.96, 15.72], [2.86, 1.88, 15.72], [1.74, 5.86, 16.39], [0.09, 3.74, 16.67], [0.65, 8.78, 16.71], [3.98, 0.43, 16.88], [1.12, 1.59, 16.97], [3.52, 3.39, 17.15], [2.95, 8.44, 17.18], [4.6, 6.31, 17.47], [2.86, 5.22, 18.13], [0.0, 0.14, 18.13], [1.12, 4.12, 18.8], [2.77, 2.0, 19.08], [2.21, 7.04, 19.12], [4.6, 8.84, 19.29], [1.74, 10.0, 19.38], [5.07, 1.65, 19.55], [5.63, 6.7, 19.59], [3.98, 4.57, 19.87], [0.0, 3.48, 20.54], [2.86, 8.55, 20.54], [1.73, 2.4, 21.17], [0.05, 0.2, 21.42], [0.61, 5.31, 21.57], [4.04, 7.15, 21.69], [1.16, 8.22, 21.85], [3.48, 10.07, 21.95], [2.93, 5.04, 21.94], [4.56, 2.78, 22.21], [2.84, 1.76, 22.9], [0.01, 6.84, 23.09], [1.07, 0.74, 23.47], [2.77, 8.72, 23.94], [2.16, 3.6, 23.85], [4.57, 5.32, 23.99], [1.87, 6.49, 24.24], [5.03, 8.43, 24.36], [5.59, 3.2, 24.25], [3.92, 1.03, 24.7], [0.05, 0.1, 25.16], [2.91, 5.05, 25.24], [1.76, 9.44, 26.05], [0.6, 2.01, 26.15], [3.79, 3.61, 26.34], [2.8, 1.33, 26.89], [4.82, 0.58, 50.3], [2.94, 1.52, 49.86], [5.63, 7.53, 49.79], [0.61, 10.08, 48.69], [3.76, 9.46, 48.76], [2.43, 0.85, 48.0], [5.35, 8.33, 47.92], [4.11, 1.78, 47.05], [1.34, 7.48, 47.09], [2.03, 10.1, 46.17], [4.91, 9.21, 46.09], [3.0, 8.49, 45.03], [0.11, 0.71, 45.01], [1.05, 9.23, 43.94], [3.92, 10.12, 43.94], [4.57, 7.46, 42.94], [1.71, 1.73, 42.93], [0.55, 8.4, 42.09], [3.41, 0.79, 42.09], [2.26, 9.35, 41.24], [5.12, 10.01, 41.25], [0.05, 7.59, 40.24], [2.91, 1.61, 40.24], [0.98, 0.88, 39.17], [3.82, 8.32, 39.15], [4.76, 1.62, 38.07], [1.9, 7.58, 38.07], [2.55, 9.99, 37.07], [5.41, 9.34, 37.07], [4.26, 0.79, 36.22], [1.4, 8.4, 36.22], [0.24, 1.74, 35.37], [3.1, 7.47, 35.38], [3.76, 10.12, 34.37], [0.89, 9.22, 34.37], [4.69, 8.49, 33.3], [1.8, 0.71, 33.28], [2.78, 9.26, 32.14], [5.63, 10.09, 32.18], [0.71, 7.42, 31.23], [3.48, 1.75, 31.23], [2.4, 8.33, 30.31], [5.15, 0.84, 30.36], [4.06, 9.37, 29.49], [1.02, 9.85, 29.44], [1.96, 7.57, 28.45], [4.71, 1.69, 28.48], [0.16, 8.48, 27.9], [4.82, 5.65, 50.3], [2.94, 6.6, 49.86], [5.63, 2.45, 49.79], [0.61, 5.0, 48.69], [3.76, 4.38, 48.76], [2.43, 5.92, 48.0], [5.35, 3.25, 47.92], [4.11, 6.86, 47.05], [1.34, 2.4, 47.09], [2.03, 5.03, 46.17], [4.91, 4.14, 46.09], [3.0, 3.42, 45.03], [0.11, 5.78, 45.01], [1.05, 4.15, 43.94], [3.92, 5.04, 43.94], [4.57, 2.38, 42.94], [1.71, 6.81, 42.93], [0.55, 3.33, 42.09], [3.41, 5.87, 42.09], [2.26, 4.27, 41.24], [5.12, 4.93, 41.25], [0.05, 2.51, 40.24], [2.91, 6.68, 40.24], [0.98, 5.95, 39.17], [3.82, 3.24, 39.15], [4.76, 6.69, 38.07], [1.9, 2.51, 38.07], [2.55, 4.92, 37.07], [5.41, 4.27, 37.07], [4.26, 5.87, 36.22], [1.4, 3.33, 36.22], [0.24, 6.81, 35.37], [3.1, 2.4, 35.38], [3.76, 5.05, 34.37], [0.89, 4.15, 34.37], [4.69, 3.42, 33.3], [1.8, 5.78, 33.28], [2.77, 4.16, 32.22], [5.62, 5.06, 32.24], [0.66, 2.31, 31.24], [3.55, 6.83, 31.22], [2.35, 3.32, 30.38], [5.23, 5.9, 30.37], [4.18, 4.17, 29.66], [1.18, 4.88, 29.62], [1.77, 2.48, 28.62], [4.96, 6.67, 28.5], [5.6, 3.54, 27.88]], "largest_force_eV_per_A": 0.108}, "notes_on_the_results": {"warnings": ["LaInO₃'s bare levels, and so the dipole, are those of its partly filled plane, and may be far from a real surface's. So may the line-up, where the crystals hardly bond.", "BiO₂'s bare levels, and so the dipole, are those of its partly filled plane, and may be far from a real surface's. So may the line-up, where the crystals hardly bond."]}, "run_times": ["structure search with the learned potential PET-MAD and D3 (176 atoms): 525 s on 16 vCPUs (AMD EPYC).", "r²SCAN+rVV10 potentials and edges of a bulk crystal in our DFT code, 2 runs (12 to 20 atoms): 13 to 20 s each on 16 vCPUs (AMD EPYC).", "HSE06 band edges of a bulk crystal in our DFT code (20 atoms): 16 s on 60 vCPUs (AMD EPYC).", "HSE06 band edges of a bulk crystal in our DFT code (12 atoms): 13 s on 16 vCPUs (AMD EPYC).", "r²SCAN+rVV10 relaxation of a slab in our DFT code, 5 runs (80 to 176 atoms): 64 to 2,526 s each on 16 vCPUs (AMD EPYC, Intel Xeon).", "r²SCAN+rVV10 single point of a slab in our DFT code, 5 runs (80 to 176 atoms): 43 to 207 s each on 16 vCPUs (AMD EPYC, Intel Xeon)."]}